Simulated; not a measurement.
{"film": "amorphous In–Ga–Zn oxide (In:Ga:Zn = 1:3:6)", "defect": "one Cl in place of an O", "series": "Cl atoms in place of O in amorphous In–Ga–Zn oxide (In:Ga:Zn = 1:3:6), from site to site", "method": "Plane-wave PAW DFT in our DFT code, at the one k-point (¼, ¼, ¼) and at the film's own fixed lattice. r²SCAN found the structures, with the middle of a smooth cutoff at 330 eV in the searches and then at 540 eV. HSE06, DD-PBE0 and HISS are single points at those structures, at 510 eV. DD-PBE0 has 1/ε∞ = 0.288 of exact exchange, by the film's calculated ε∞, and HISS is a double range-separated hybrid. An even number of electrons was relaxed without spin, and then tested for a lower magnetic state in r²SCAN, but not in the hybrids. \"HSE06, relaxed\" is no single point, but has each structure converged again in HSE06. At each charge DFT relaxed starting structures about the site. Where a first round of those gave a form of the wanted sort, with an even number of electrons, a learned potential proposed more. The lowest form of that sort was taken, which needn't be the lowest in the cell. Where hops were searched, it then settled, step by step, into any lower minimum that it reaches with its charge kept, either over less than 0.2 eV or, if that minimum is no hop away, by a way no higher than its lowest hop. The film wasn't annealed about it. At +1 it's the ion Cl⁻ at the chosen O's site, or within 2.5 Å of it. At −1, r²SCAN searched for a form that traps two further electrons on metals, of which one lies within 4.2 Å of that site or of the ion. Where there is none, or the level (+1/−1) lies over the conduction edge, it's a shallow donor as far as this search shows, and any such trap is at most metastable. Its starts had the ion at or beside its site, so that form and level are for an ion that has had no time to diffuse away. Parting into a neutral vacancy and a distant ion is often lower, and is estimated apart, where both were calculated. That adds the vacancy's formation energy to that of the added ion that is its cell's lowest in r²SCAN, with no interaction or barrier. Charge 0 wasn't searched, since all three traps of one electron that we tested gave it to the band in a larger cell. A hop moves the defect by over 1.5 Å, or changes which anions are bonded to each other. It keeps its charge all the way, and in r²SCAN has a barrier back of at least 0.15 eV. Ways on which the charge leaves for a band weren't aimed at, and don't count. A move of under 2.5 Å counts only if the ion both loses a metal and gains one. Changing places with an O was hardly searched. A hop may only cross the void that it's in, and leaving that can take several times as much, so the lowest doesn't show how mobile it is. Its hops were aimed at places between the film's atoms. Most leave its own site vacant, though an O may move in. Those by way of a second vacancy, which may be far lower, weren't searched. A hop's barrier is r²SCAN's highest saddle over the start, with no zero-point energy or correction for images. Where it has several, those within 0.1 eV of that one were tested too, and some lower ones, as where its prefactor is large. Its rate adds the waiting time over any of them that lengthens the wait by a quarter or more in some method. An untested one may still be the slowest. A rate is along that one way, and counts no time in any minimum but the start. A hop's end may fall further. A single hop may be undone, so these aren't the activation energies of diffusion. Climbing-image nudged elastic bands (NEBs) ran towards the likeliest neighbouring minima. A saddle was sought at each hump, and any that converged was relaxed down both sides, until saddles, or NEBs with no hump, joined the two ends, or a few rounds had run. The lowest hops found are given, with each sort of end in turn. Rates are from harmonic transition-state theory with quantum modes and no thermal expansion, times Skodje and Truhlar's tunnelling factor for a parabolic barrier. A prefactor is one saddle's rate divided by exp(−barrier/kT), so it includes the zero-point energy, which the barrier leaves out. Every method's rate has r²SCAN's prefactor, in which any other mode within 15 cm⁻¹ of zero counts as 15. The modes are the whole cell's, at the lower cutoff. Structures and charges are r²SCAN's. A way that was still unjoined after a few rounds of NEBs was dropped, unless those put it under every joined hop, in which case more were run. In, Ga and Zn count as bonded to O, F or N within 2.65, 2.35 and 2.5 Å, and to Cl within 0.35 more. Two anions are bonded within 2.1 Å, or 2.3 with Cl. A metal's count of O leaves out an added O₂. Its bond to O is broken or made if it passes that length by 0.15 Å on both sides.", "film's_making": "The film is modelled by 8 cubic, periodic and stoichiometric cells of 154 atoms, with no surface and no hydrogen of their own. A learned potential cooled each from a melt, at 10 K/ps from 1,900 to 700 K, at no pressure. r²SCAN relaxed the cells to zero pressure, though a cube keeps a shear stress of about 1 GPa, and aged them: it put a vacancy (neutral, and +2) or a proton at each O, or a hydride beside each metal atom, relaxed, undid that and relaxed again, and kept any form that was over 0.04 eV lower with no O–O or metal–metal bond. A wider search can still find lower ones. A sputtered or ALD film isn't made so, and its structure may differ.", "known_errors": "At 14 sites of seven such defects in two compositions, r²SCAN's search was repeated with about twice the starts and paths. Two, of F and Cl in an O's place, found lower starts and hadn't ended. Of the others' 14 lowest barriers, eight stayed within 0.05 eV, and six fell, by 3 to 23%, so a lower hop is often missed. Converged again in cells four times as large, in r²SCAN at the lower cutoff, 13 barriers moved by 0.06 eV (root mean square; 4% of their mean), and one of them by about 20%. Another, which moves 26 atoms, didn't converge there. At the same structures, 94 r²SCAN barriers, none of them O₂'s, differed in VASP by 0.05 eV (root mean square; 4% of their mean), and the oxide ion's by 9%. Against the RPA at the same structures, 131 barriers of F, Cl, N₂ and the oxide ion differed by 8% in r²SCAN, 4% in HSE06, 5% in DD-PBE0 and 14% in HISS (root mean squares, over their mean of 1.3 eV). These defects' prefactors weren't tested, and nor was the harmonic approximation.", "lab_check": "We know of no measured barrier or rate that is surely this defect's, so these values are unchecked.", "cell": {"atoms": "In7 Ga21 Zn42 O84", "side_Å": 12.43, "film's_density_g/cm³": 5.44}, "site": "cell 6, site 96 (In3Zn), an O that was chosen at random, apart from its cell's others", "charges": [{"charge": "+1", "start": {"it_is": "a chloride ion", "its_anions": [{"atom": "Cl", "its_metals_(and_how_many_O_each_has)": "Zn at 2.59 Å (4 O), In at 2.60 Å (5 O), In at 2.62 Å (4 O)", "Bader_charge_e": -0.68}]}, "search": "18 relaxations at neighbouring places, 7 NEBs and 7 saddles, some of which may be the same", "hops": [{"hop": "Cl moves to another place", "its_move_Å": 4.27, "its_metals": {"kept": "none", "lost": "In2Zn", "gained": "GaZn3"}, "from_its_site_at_the_start_and_the_end_Å": [0.3, 4.3], "an_O_ends_within_1_Å_of_where_it_was": false, "saddles_on_the_way": 1, "film's_change": {"furthest_move": "Cl by 4.27 Å", "move_over_0.5_Å": "1 Cl, 5 O and 2 Zn", "bonds_broken": "1 In–O, 1 Ga–O and 5 Zn–O", "bonds_made": "3 Zn–O"}, "saddle": {"its_unstable_mode_moves_most": "Cl", "its_anions": [{"atom": "Cl", "its_metals_(and_how_many_O_each_has)": "Zn at 2.33 Å (4 O), Zn at 2.52 Å (4 O), In at 2.61 Å (4 O)", "Bader_charge_e": -0.67}], "atoms_within_3.5_Å_of_the_moving_Cl_xyz": "Cl 0.00 0.00 0.00; Zn -0.19 -1.77 1.51; Zn 1.35 1.85 1.06; In 1.59 0.28 -2.05; O -1.96 -0.93 1.70; O 1.87 1.89 -0.80; O -0.07 -0.92 -2.64; O 0.63 0.91 2.64; Zn -1.73 0.03 -2.53; Zn -1.29 0.60 2.77; Ga -0.22 -2.55 -1.76; O -0.63 -3.05 0.02; Zn -3.28 -0.35 0.28; O -3.04 0.65 -1.37", "imaginary_wavenumber_cm⁻¹": 72}, "end": {"it_is": "a chloride ion", "its_anions": [{"atom": "Cl", "its_metals_(and_how_many_O_each_has)": "Ga at 2.38 Å (4 O), Zn at 2.66 Å (3 O), Zn at 2.70 Å (4 O), Zn at 2.77 Å (4 O)", "Bader_charge_e": -0.67}]}, "end_over_the_start_eV": {"r²SCAN": 1.68, "HSE06": 1.65, "DD-PBE0": 1.67, "HISS": 1.69, "HSE06, relaxed": 1.64}, "barrier_eV": {"r²SCAN": 2.85, "HSE06": 2.98, "DD-PBE0": 3.02, "HISS": 3.16, "HSE06, relaxed": 2.96}, "barrier's_range_across_methods": {"eV": 0.3, "percent_of_their_mean": 10}, "zero-point_change_eV": -0.03, "rates": {"100 °C": {"prefactor_THz": 150.0, "log10_of_the_rate_per_second": {"r²SCAN": -24.4, "HSE06": -26.0, "DD-PBE0": -26.6, "HISS": -28.5, "HSE06, relaxed": -25.9}, "range_in_decades": 4.1}, "250 °C": {"prefactor_THz": 150.0, "log10_of_the_rate_per_second": {"r²SCAN": -13.3, "HSE06": -14.5, "DD-PBE0": -14.9, "HISS": -16.2, "HSE06, relaxed": -14.4}, "range_in_decades": 2.9}, "400 °C": {"prefactor_THz": 140.0, "log10_of_the_rate_per_second": {"r²SCAN": -7.2, "HSE06": -8.1, "DD-PBE0": -8.4, "HISS": -9.5, "HSE06, relaxed": -8.0}, "range_in_decades": 2.3}}}], "barriers_of_the_other_hops_that_were_found,_in_r²SCAN_at_the_lower_cutoff_eV": [3.29]}], "note_on_the_runs": "A run of rough relaxations has up to four, with the time of all and the steps of the longest.", "run_times": ["rough r²SCAN relaxations of a search, in our DFT code, 5 runs (154 atoms): 258 to 1,116 s each on 4 vCPUs (AMD EPYC, AMD EPYC 9755, Intel Xeon).", "rough r²SCAN bands, with their saddles and descents, in our DFT code, 7 runs (154 atoms): 337 to 3,671 s each on 4 vCPUs (AMD EPYC, AMD EPYC 9755, Intel Xeon).", "r²SCAN saddle search and single point, in our DFT code (154 atoms): 309 s on 8 vCPUs (AMD EPYC 9755).", "single points in HSE06, DD-PBE0, HISS, with the search for lower states, in our DFT code, 2 runs (154 atoms): 38 s each on one H100.", "HSE06 saddle search and single point, in our DFT code (154 atoms): 24 s on one H100.", "r²SCAN relaxation and single point, in our DFT code (154 atoms): 213 s on 8 vCPUs (AMD EPYC 9755).", "HSE06 relaxation and single point, in our DFT code (154 atoms): 21 s on one H100.", "the whole cell's rough r²SCAN force constants, by finite differences, in our DFT code, 2 runs (154 atoms): 144 to 150 s each on one H100."]}